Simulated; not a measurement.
{"material": "P6₃/mmc Ru(10-11) on Pmc2₁ AlInN₂(010) [wurtzite (10-10)]", "family": "metals on semiconductors and insulators", "design": {"substrate": "AlInN2", "film": "Ru", "fit": 1}, "method": "One abrupt interface between two stoichiometric slabs in vacuum, at 0 K, with the film strained to the substrate. Indices are on the axes of each space group's standard setting. Each crystal was relaxed beforehand in r²SCAN+rVV10 in VASP. The learned potential PET-MAD ranked its faces and endings, and with D3 chose the arrangement, and but for magnetic metals and some other magnets set the film's thinning and inner displacements and each slab's far face, which DFT holds as they are. r²SCAN+rVV10 in our DFT code (PAW, 480 eV, dipole correction) relaxed up to 6 Å on each side of the interface, and the same atoms of each slab alone, for up to three pairs of endings. The values are those of the pair with the highest work of separation less the cost of its two cuts, which is the potential's less what the bare slabs gain in DFT. Band edges are those of the unstrained bulk crystals in HSE06, plus any spin–orbit shift from r²SCAN in VASP, lined up by the atoms' potentials in each slab's middle, and followed to the interface along any field there.", "check_against_measurements": {"summary": "The barriers were compared with published measurements on 249 pairs, whatever face was measured and with a pair's two barriers related by its measured gap, and were 0.45 eV off for electrons and 0.53 for holes (root mean square), with the largest misses on wide gaps. Their differences between two substrates under one metal beat predicting none, though for electrons only narrowly without the gaps of over 5 eV, but those between two metals on one substrate didn't: they were 0.44 eV off against 0.38, though 70% of those measured at 0.2 eV or more had the right sign. The works were compared with those of 62 pairs, mostly from liquid drops on ceramics or glass and then raised by 28% (the median by which the solid metals' calculated surface energies exceed their liquids' measured surface tensions), and were 0.76 J/m² too high on average, most of all on nitrides, SiC and diamond, and their differences were worse than predicting none (1.04 against 0.54 J/m²). The dipole is unchecked. Where two metals' barriers were calculated to differ by 0.65 eV or more, the measured difference was typically a third of that, so a ranking of metals is the calculation's, and may not hold in real contacts. The 25 electron barriers that were calculated at 0.6 eV or less, with 1.5 eV or more for holes, were 0.5 eV too low on average. About a fifth of the library was added after this comparison: most of its magnets, ordered alloys and semimetals, every crystal of over 24 atoms, and those with Pr, Nd or a noble gas. Eleven electron barriers with those metals, seven of them Cr's, were then 0.77 eV off, or 0.43 without Cr on BN, which was 2.2 eV too low. Three more were stopped unfinished.", "properties": {"electron barrier": {"bar": "missed, with an error in a change of substrate of 0.63 eV, against a bar of 0.40 and 1.31 for predicting no change", "least_change_taken_as_resolved": "0.65 eV"}, "hole barrier": {"bar": "missed, with an error in a change of substrate of 0.80 eV, against a bar of 0.40 and 1.71 for predicting no change", "least_change_taken_as_resolved": "0.8 eV"}}, "failed": {"a barrier's change between two metals on one substrate": "an error of 0.44 eV, against a bar of 0.40 and 0.38 for predicting no change", "work of separation": "an error in a change of 1.04 J/m², against a bar of 0.45 and 0.54 for predicting no change"}}, "known_limit": "Against measurements of liquid metals on crystals with a gap, this method's works of separation did worse than predicting no change. They are those of ideal, clean faces, and can be many times the measured ones, above all on diamond, SiC and nitrides.", "warnings": ["Under this face, AlInN₂'s ordered cell has planes with unlike shares of In and Al, where a random alloy's are alike. So its bare levels and the values belong to this ordering and ending, and needn't be the alloy's.", "AlInN₂ is a small ordered cell, which stands for a crystal whose mixed atoms are usually disordered. Its gap and band edges may differ from a random one's by a few tenths of an eV.", "Nothing tests how far the two crystals would react in time, or whether this interface could be grown. Other faces, endings or oxygen contents can give very different values."], "substrate": {"formula": "AlInN2", "space_group": "Pmc2_1", "lattice_lengths_A": [3.288, 5.762, 5.368], "face": "(010)", "cells_in_the_ending": 1, "outer_planes_before_relaxing": "InN, AlN at 1.0 Å, AlN at 2.7 Å", "on_the_relaxed_bare_face": "each element's outermost atom lies at a depth of 0.0 Å for N, 0.1 Å for In and 0.8 Å for Al", "hse06_gap_eV": 2.51, "r2scan_rvv10_gap_without_spin_orbit_coupling_eV": 1.75, "spin_orbit_coupling_included": true, "bare_ionisation_energy_eV": 6.04, "bare_electron_affinity_eV": 3.53}, "film": {"formula": "Ru", "space_group": "P6_3/mmc", "lattice_lengths_A": [2.699, 2.699, 4.267], "face": "(10-11)", "cells_in_the_ending": 1, "outer_planes_before_relaxing": "Ru, Ru at 0.3 Å, Ru at 2.1 Å, Ru at 2.4 Å", "note": "The lattice lengths are the unstrained crystal's, and the bare levels the strained film's.", "bare_work_function_eV": 5.04}, "fit": "4 cells of Ru(10-11) on 3 of AlInN₂(010), with [1-210] along [001], in 53.0 Å² and 144 atoms; the film is strained by +1.4% and −0.6% in the plane and −0.2% along its normal", "values": {"electron_barrier_eV": 0.48, "hole_barrier_eV": 2.04, "work_of_separation_J_per_m2": 2.85, "shortest_distance_across_A": 2.24, "interface_dipole_eV": 1.04}, "standard_errors": {}, "definitions": {"electron_barrier_eV": "The substrate's conduction edge less the Fermi level.", "hole_barrier_eV": "The Fermi level less the substrate's valence edge.", "work_of_separation_J_per_m2": "The energy to part the interface into two relaxed slabs, with the film still strained.", "shortest_distance_across_A": "The shortest distance between an atom of the substrate and one of the film.", "interface_dipole_eV": "How far joining raises the film's levels against the substrate's, from where a common vacuum level puts them."}, "search": ["the learned potential PET-MAD, with D3's dispersion, relaxed 32 placings, and has a work of separation of 2.87 J/m² for this one", "AlInN₂ ends, before relaxing and in one cell of its face, in InN, AlN at 1.0 Å, AlN at 2.7 Å", "Ru ends, before relaxing and in one cell of its face, in Ru, Ru at 0.3 Å, Ru at 2.1 Å, Ru at 2.4 Å", "AlInN₂'s indices are on its ordered cell's axes, and its (010) is the (10-10) face of its parent wurtzite"], "other_endings": [], "bonding": "shortest distance across 2.24 Å (Ru–N, the film's atom first); contacts within 1.17 times their covalent radii and 0.7 Å of both atoms' shortest: Ru–N 9.4 per nm² at 2.24–2.37 Å, Ru–In 13.2 per nm² at 2.55–2.89 Å, Ru–Al 1.9 per nm² at 2.75 Å", "structure": {"cell_A": [[0.0, 5.368, 0.0], [-9.864, 0.0, 0.0], [0.0, 0.0, 48.0]], "symbols": "In N Al N N Al N In In N Al N N Al N In In N Al N N Al N In In N Al N N Al N In In N Al N N Al N In In N Al N N Al N In In N Al N N Al N In In N Al N N Al N In In N Al N N Al N In In N Al N N Al N In In N Al N N Al N In In N Al N N Al N In Ru Ru Ru Ru Ru Ru Ru Ru Ru Ru Ru Ru Ru Ru Ru Ru Ru Ru Ru Ru Ru Ru Ru Ru Ru Ru Ru Ru Ru Ru Ru Ru Ru Ru Ru Ru Ru Ru Ru Ru Ru Ru Ru Ru Ru Ru Ru Ru", "substrate_atoms": 96, "positions_from_the_learned_potential_A": [[-6.58, 5.17, 7.54], [-6.58, 3.13, 7.38], [-4.93, 2.66, 8.16], [-4.93, 0.78, 8.4], [-4.93, 3.48, 9.93], [-4.93, 5.35, 10.14], [-6.58, 0.51, 10.96], [-6.58, 2.69, 11.02], [-6.58, 5.36, 13.05], [-6.58, 3.18, 13.13], [-4.93, 2.67, 13.99], [-4.93, 0.8, 14.15], [-4.93, 3.48, 15.69], [-4.93, 5.36, 15.84], [-6.58, 0.5, 16.71], [-6.58, 2.68, 16.79], [-6.58, 5.36, 18.81], [-6.58, 3.18, 18.89], [-4.93, 2.67, 19.76], [-4.93, 0.8, 19.91], [-4.93, 3.48, 21.45], [-4.93, 5.36, 21.6], [-6.58, 0.5, 22.47], [-6.58, 2.68, 22.55], [-6.57, 0.01, 24.58], [-6.58, 3.19, 24.61], [-4.95, 2.69, 25.44], [-4.94, 0.83, 25.73], [-4.98, 3.55, 27.07], [-4.96, 0.02, 27.45], [-6.59, 0.5, 28.4], [-6.55, 2.74, 28.26], [-3.29, 5.17, 7.54], [-3.29, 3.13, 7.38], [-1.64, 2.66, 8.16], [-1.65, 0.78, 8.4], [-1.65, 3.48, 9.93], [-1.64, 5.35, 10.14], [-3.29, 0.51, 10.96], [-3.29, 2.69, 11.02], [-3.29, 5.36, 13.05], [-3.29, 3.18, 13.13], [-1.64, 2.67, 13.99], [-1.64, 0.8, 14.15], [-1.64, 3.48, 15.69], [-1.64, 5.36, 15.84], [-3.29, 0.5, 16.71], [-3.29, 2.68, 16.79], [-3.29, 5.36, 18.81], [-3.29, 3.18, 18.89], [-1.64, 2.67, 19.76], [-1.64, 0.8, 19.91], [-1.64, 3.48, 21.45], [-1.64, 5.36, 21.6], [-3.29, 0.5, 22.47], [-3.29, 2.68, 22.55], [-3.28, 0.02, 24.6], [-3.28, 3.2, 24.63], [-1.62, 2.7, 25.43], [-1.63, 0.84, 25.76], [-1.59, 3.59, 27.05], [-1.63, 0.05, 27.48], [-3.29, 0.41, 28.42], [-3.27, 2.9, 28.08], [-0.0, 5.17, 7.54], [-0.0, 3.13, 7.38], [-8.22, 2.66, 8.16], [-8.22, 0.78, 8.4], [-8.22, 3.48, 9.93], [-8.22, 5.35, 10.14], [-0.0, 0.51, 10.96], [-0.0, 2.69, 11.02], [0.0, 5.36, 13.05], [0.0, 3.18, 13.13], [-8.22, 2.67, 13.99], [-8.22, 0.8, 14.15], [-8.22, 3.48, 15.69], [-8.22, 5.36, 15.84], [0.0, 0.5, 16.71], [0.0, 2.68, 16.79], [0.0, 5.36, 18.81], [0.0, 3.18, 18.89], [-8.22, 2.67, 19.76], [-8.22, 0.8, 19.91], [-8.22, 3.48, 21.45], [-8.22, 5.36, 21.6], [0.0, 0.5, 22.47], [0.0, 2.68, 22.55], [-0.01, 0.01, 24.59], [-9.85, 3.2, 24.61], [-8.21, 2.67, 25.45], [-8.23, 0.81, 25.73], [-8.2, 3.52, 27.1], [-8.17, 5.35, 27.41], [-0.01, 0.4, 28.61], [-9.86, 2.87, 28.22], [-4.85, 3.08, 40.62], [-2.6, 1.74, 40.34], [-1.03, 3.08, 38.68], [-3.69, 3.08, 38.37], [-2.19, 1.74, 36.63], [-4.84, 1.74, 36.29], [-3.33, 3.08, 34.59], [-1.05, 1.73, 34.27], [-4.49, 1.71, 32.57], [-2.21, 3.08, 32.13], [-0.63, 1.69, 30.52], [-3.34, 1.63, 30.27], [-9.78, 4.42, 40.62], [-7.53, 3.08, 40.34], [-5.96, 4.42, 38.68], [-8.62, 4.42, 38.37], [-7.12, 3.08, 36.63], [-9.78, 3.08, 36.29], [-8.27, 4.43, 34.61], [-5.99, 3.09, 34.26], [-9.47, 3.08, 32.55], [-7.14, 4.46, 32.24], [-5.54, 3.09, 30.68], [-8.21, 3.11, 30.35], [-4.85, 0.39, 40.62], [-2.6, 4.42, 40.34], [-1.03, 0.39, 38.68], [-3.69, 0.39, 38.37], [-2.19, 4.42, 36.63], [-4.84, 4.42, 36.29], [-3.33, 0.39, 34.61], [-1.05, 4.42, 34.28], [-4.48, 4.46, 32.56], [-2.18, 0.38, 32.23], [-0.61, 4.47, 30.48], [-3.33, 4.49, 30.23], [-9.78, 1.74, 40.62], [-7.53, 0.39, 40.34], [-5.96, 1.74, 38.68], [-8.62, 1.73, 38.37], [-7.12, 0.39, 36.63], [-9.78, 0.39, 36.29], [-8.27, 1.74, 34.6], [-5.99, 0.4, 34.3], [-9.42, 0.39, 32.53], [-7.15, 1.73, 32.24], [-5.67, 0.39, 30.5], [-8.2, 0.43, 30.09]], "relaxed_positions_A": [[-6.58, 5.17, 7.54], [-6.58, 3.13, 7.38], [-4.93, 2.66, 8.16], [-4.93, 0.78, 8.4], [-4.93, 3.48, 9.93], [-4.93, 5.35, 10.14], [-6.58, 0.51, 10.96], [-6.58, 2.69, 11.02], [-6.58, 5.36, 13.05], [-6.58, 3.18, 13.13], [-4.93, 2.67, 13.99], [-4.93, 0.8, 14.15], [-4.93, 3.48, 15.69], [-4.93, 5.36, 15.84], [-6.58, 0.5, 16.71], [-6.58, 2.68, 16.79], [-6.58, 5.36, 18.81], [-6.58, 3.18, 18.89], [-4.93, 2.67, 19.76], [-4.93, 0.8, 19.91], [-4.93, 3.48, 21.45], [-4.93, 5.36, 21.6], [-6.58, 0.5, 22.47], [-6.58, 2.68, 22.55], [-6.57, 0.01, 24.6], [-6.59, 3.19, 24.61], [-4.95, 2.7, 25.45], [-4.94, 0.84, 25.74], [-4.99, 3.57, 27.07], [-4.98, 0.03, 27.47], [-6.62, 0.51, 28.42], [-6.57, 2.75, 28.28], [-3.29, 5.17, 7.54], [-3.29, 3.13, 7.38], [-1.64, 2.66, 8.16], [-1.65, 0.78, 8.4], [-1.65, 3.48, 9.93], [-1.64, 5.35, 10.14], [-3.29, 0.51, 10.96], [-3.29, 2.69, 11.02], [-3.29, 5.36, 13.05], [-3.29, 3.18, 13.13], [-1.64, 2.67, 13.99], [-1.64, 0.8, 14.15], [-1.64, 3.48, 15.69], [-1.64, 5.36, 15.84], [-3.29, 0.5, 16.71], [-3.29, 2.68, 16.79], [-3.29, 5.36, 18.81], [-3.29, 3.18, 18.89], [-1.64, 2.67, 19.76], [-1.64, 0.8, 19.91], [-1.64, 3.48, 21.45], [-1.64, 5.36, 21.6], [-3.29, 0.5, 22.47], [-3.29, 2.68, 22.55], [-3.29, 0.02, 24.62], [-3.29, 3.2, 24.63], [-1.63, 2.7, 25.46], [-1.64, 0.84, 25.76], [-1.6, 3.58, 27.08], [-1.62, 0.04, 27.5], [-3.3, 0.42, 28.44], [-3.3, 2.88, 28.11], [-0.0, 5.17, 7.54], [-0.0, 3.13, 7.38], [-8.22, 2.66, 8.16], [-8.22, 0.78, 8.4], [-8.22, 3.48, 9.93], [-8.22, 5.35, 10.14], [-0.0, 0.51, 10.96], [-0.0, 2.69, 11.02], [0.0, 5.36, 13.05], [0.0, 3.18, 13.13], [-8.22, 2.67, 13.99], [-8.22, 0.8, 14.15], [-8.22, 3.48, 15.69], [-8.22, 5.36, 15.84], [0.0, 0.5, 16.71], [0.0, 2.68, 16.79], [0.0, 5.36, 18.81], [0.0, 3.18, 18.89], [-8.22, 2.67, 19.76], [-8.22, 0.8, 19.91], [-8.22, 3.48, 21.45], [-8.22, 5.36, 21.6], [0.0, 0.5, 22.47], [0.0, 2.68, 22.55], [-0.01, 0.01, 24.6], [-9.86, 3.19, 24.62], [-8.22, 2.68, 25.47], [-8.22, 0.81, 25.71], [-8.21, 3.52, 27.11], [-8.2, 5.36, 27.41], [0.03, 0.45, 28.48], [-9.87, 2.82, 28.25], [-4.81, 3.1, 40.68], [-2.57, 1.76, 40.4], [-1.0, 3.1, 38.73], [-3.66, 3.1, 38.43], [-2.15, 1.76, 36.68], [-4.81, 1.76, 36.35], [-3.29, 3.1, 34.64], [-1.04, 1.75, 34.31], [-4.5, 1.73, 32.6], [-2.19, 3.1, 32.19], [-0.63, 1.73, 30.62], [-3.32, 1.64, 30.33], [-9.74, 4.44, 40.68], [-7.5, 3.1, 40.4], [-5.93, 4.44, 38.73], [-8.59, 4.44, 38.43], [-7.09, 3.1, 36.68], [-9.74, 3.1, 36.35], [-8.24, 4.44, 34.66], [-5.97, 3.11, 34.31], [-9.41, 3.1, 32.61], [-7.12, 4.47, 32.27], [-5.54, 3.1, 30.69], [-8.24, 3.13, 30.4], [-4.81, 0.41, 40.68], [-2.57, 4.44, 40.4], [-1.0, 0.41, 38.73], [-3.66, 0.41, 38.43], [-2.15, 4.44, 36.68], [-4.81, 4.44, 36.35], [-3.31, 0.41, 34.66], [-1.03, 4.44, 34.32], [-4.49, 4.46, 32.6], [-2.19, 0.4, 32.26], [-0.6, 4.48, 30.54], [-3.32, 4.51, 30.27], [-9.74, 1.76, 40.68], [-7.5, 0.41, 40.4], [-5.93, 1.76, 38.73], [-8.59, 1.76, 38.43], [-7.09, 0.42, 36.68], [-9.74, 0.42, 36.35], [-8.25, 1.76, 34.66], [-5.98, 0.42, 34.34], [-9.4, 0.41, 32.61], [-7.13, 1.75, 32.26], [-5.67, 0.41, 30.54], [-8.26, 0.44, 30.12]], "largest_force_eV_per_A": 0.073}, "run_times": ["structure search with the learned potential PET-MAD and D3 (144 atoms): 295 s on 16 vCPUs (AMD EPYC).", "r²SCAN+rVV10 potentials and edges of a bulk crystal in our DFT code (8 atoms): 5 s on 16 vCPUs (AMD EPYC).", "HSE06 band edges of a bulk crystal in our DFT code (8 atoms): 9 s on 16 vCPUs (AMD EPYC).", "r²SCAN+rVV10 relaxation of a slab in our DFT code, 3 runs (48 to 144 atoms): 53 to 297 s each on 16 vCPUs (AMD EPYC).", "r²SCAN+rVV10 single point of a slab in our DFT code, 3 runs (48 to 144 atoms): 22 to 325 s each on 16 vCPUs (AMD EPYC)."]}